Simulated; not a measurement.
{"formula": "La3AuSnS7", "space_group": "P6_3", "property": "effective masses", "method": {"name": "r²SCAN without spin–orbit coupling or phonons, as the bare bands' conductivity masses, averaged over each edge's carriers at 300 K", "program": "The DFT code and BoltzTraP2 26.3.1", "known_error": "In our tests against HSE06 with spin–orbit coupling, r²SCAN's mean masses were 8% off for the electrons of 12 semiconductors and 13% off for the holes of nine, which were mostly too light."}, "notes": ["A carrier's mass is the harmonic mean over directions.", "The distance to the next band is the least at one k-point, among the states within 0.1 eV of the edge.", "Spin–orbit coupling on its heavy atoms can change the masses markedly.", "Coordinates of k are in the reciprocal axes of the conventional cell.", "The remaining notes are on the crystal's structure and ground state.", "The gap in r²SCAN is typically 20 to 30% too narrow, by our tests."], "caution": "Some of these results are doubtful; see the notes after them.", "values": {"electron_mass_mₑ": 1.3, "electron_masses_by_direction_mₑ": {"in the ab plane": 1.7, "along c": 0.85}, "electron_density_of_states_mass_mₑ": 2.7, "effective_density_of_conduction_states_at_300_K_per_cm3": 1.1e+20, "conduction_bottom_at": "near k = (0, 0, 0.33)", "distance_to_the_next_conduction_band_eV": 0.15, "hole_mass_mₑ": 1.3, "hole_masses_by_direction_mₑ": {"in the ab plane": 0.96, "along c": 3.8}, "hole_density_of_states_mass_mₑ": 2.2, "effective_density_of_valence_states_at_300_K_per_cm3": 8e+19, "valence_top_at": "near k = (0, 0, 0.33)", "distance_to_the_next_valence_band_eV": 0.0}, "structure": {"cell": {"a": 10.453, "c": 6.091}, "sites": [["La", "6c", 0.1312, 0.3579, 0], ["Au", "2a", 0, 0, 0.0366], ["Sn", "2b", "1/3", "2/3", 0.4216], ["S", "2b", "1/3", "2/3", 0.8089], ["S", "6c", 0.0947, 0.5776, 0.2548], ["S", "6c", 0.0996, 0.2656, 0.523]], "relaxed_in": "r²SCAN", "starting_structure": "a guess, made by putting other elements into another crystal's structure, and relaxing or resizing it with learned potentials"}, "ground_state": {"method": "r²SCAN", "program": "dft", "energy_above_hull_meV_per_atom": 0, "magnetic_order": "none"}, "notes_on_the_results": {"notes": ["HSE06 puts the conduction bottom at K, so the electrons' masses may differ from these."]}, "run_times": {"this_property": ["r²SCAN single point with band energies, 6 runs (24 atoms, 36 k-points): from 21 s (bands at 16 k-points) to 4.4 min (bands at 320 k-points) on 16 vCPUs (AMD EPYC), summing to 12 min.", "r²SCAN single point with band energies (24 atoms, 36 k-points, bands at 2 k-points): 29 s on 4 vCPUs (AMD EPYC).", "BoltzTraP2, band interpolation and Boltzmann transport (24 atoms, 9 bands, 569 irreducible k-points): 11 s on 4 vCPUs (AMD EPYC).", "Together these used 3.2 vCPU-hours."]}}